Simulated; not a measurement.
{"material": "I4₁/amd GdVO₄(100) on P6₃/mmc MoTe₂(0001)", "family": "junctions of semiconductors and insulators", "design": {"substrate": "MoTe2", "film": "GdVO4", "fit": 1}, "method": "One abrupt interface between two stoichiometric slabs in vacuum, at 0 K, with the film strained to the substrate. Each crystal was relaxed beforehand in r²SCAN+rVV10 in VASP. The learned potential PET-MAD ranked its faces and endings, and with D3 chose the arrangement, and but for a ferromagnet set the film's thinning and inner displacements and each slab's far face, which DFT holds as they are. r²SCAN+rVV10 in our DFT code (PAW, 480 eV, dipole correction) relaxed up to 6 Å on each side of the interface, and the same atoms of each slab alone, for up to three pairs of endings. The values are those of the pair with the highest work of separation less what its two cuts cost in the potential. Band edges are those of the unstrained bulk crystals in HSE06, plus any spin–orbit shift from r²SCAN in VASP, lined up by the atoms' potentials in each slab's middle, and followed to the interface along any field there.", "check_against_measurements": {"summary": "The valence offsets were compared with published measurements on 103 pairs, whatever face was measured, and the conduction offsets on 40, many of them derived from measured gaps. They were 0.91 and 0.93 eV off (root mean square). Half of the valence offsets were within 0.38 eV, but 19 missed by over 1 eV, and the worst by 3.9 eV. Sorted afterwards, those with a face that is said to be made neutral by a partly filled plane, or with a warning of a field, did no better than predicting no change, and those with a gap of over 6 eV were about 1.2 eV off. The work and the dipole are unchecked. About a fifth of the library was added after this comparison: most of its magnets, ordered alloys and semimetals, every crystal of over 24 atoms, and those with Pr, Nd or a noble gas.", "properties": {"valence offset": {"bar": "missed, with a mean error in a change of 0.92 eV, against a bar of 0.35 and 1.76 for predicting no change", "least_change_taken_as_resolved": "0.95 eV"}, "conduction offset": {"bar": "missed, with a mean error in a change of 0.70 eV, against a bar of 0.35 and 1.42 for predicting no change", "least_change_taken_as_resolved": "0.95 eV"}}}, "known_limit": "Where our DFT code holds a lanthanide's 4f shell in the core, it uses pslibrary's PAW files with an added f projector. That projector was set by agreement with VASP, so a repeat in VASP isn't wholly independent.", "warnings": ["The 4f electrons of Gd are held in the core, as for a trivalent atom.", "Nothing tests whether the two crystals would react, or whether this interface could be grown. Other faces, endings or oxygen contents can give very different values."], "substrate": {"formula": "MoTe2", "space_group": "P6_3/mmc", "lattice_lengths_A": [3.546, 3.546, 14.239], "face": "(0001)", "cells_in_the_ending": 1, "outer_planes_before_relaxing": "Te, Mo at 1.8 Å", "hse06_gap_eV": 1.21, "spin_orbit_coupling_included": true, "bare_ionisation_energy_eV": 5.14, "bare_electron_affinity_eV": 3.93}, "film": {"formula": "GdVO4", "space_group": "I4_1/amd", "lattice_lengths_A": [7.159, 7.159, 6.317], "face": "(100)", "cells_in_the_ending": 1, "outer_planes_before_relaxing": "O₂, Gd₂V₂O₄ at 1.3 Å, O₂ at 2.6 Å", "hse06_gap_eV": 4.46, "spin_orbit_coupling_included": true, "bare_ionisation_energy_eV": 8.7, "bare_electron_affinity_eV": 4.24}, "fit": "1 cell of GdVO₄(100) on 4 of MoTe₂(0001), with [001] along [1-100], in 43.6 Å² and 120 atoms; the film is strained by −0.9% and −2.8% in the plane and +1.3% along its normal", "values": {"valence_offset_eV": -3.45, "conduction_offset_eV": -0.2, "work_of_separation_J_per_m2": 0.38, "shortest_distance_across_A": 3.11, "interface_dipole_eV": 0.11, "alignment": "staggered (type II), with the lower conduction edge in GdVO₄ and the higher valence edge in MoTe₂"}, "standard_errors": {}, "definitions": {"valence_offset_eV": "The film's valence edge less the substrate's.", "conduction_offset_eV": "The film's conduction edge less the substrate's.", "work_of_separation_J_per_m2": "The energy to part the interface into two relaxed slabs, with the film still strained.", "shortest_distance_across_A": "The shortest distance between an atom of the substrate and one of the film.", "interface_dipole_eV": "How far joining raises the film's levels against the substrate's, from where a common vacuum level puts them."}, "search": ["the learned potential PET-MAD, with D3's dispersion, relaxed 32 placings, and has a work of separation of 0.45 J/m² for this one", "MoTe₂ ends, before relaxing and in one cell of its face, in Te, Mo at 1.8 Å", "GdVO₄ ends, before relaxing and in one cell of its face, in O₂, Gd₂V₂O₄ at 1.3 Å, O₂ at 2.6 Å", "the potential has no spin, and was given Y in place of Gd"], "other_endings": [], "bonding": "shortest distance across 3.11 Å (O–Te, the film's atom first); contacts within 1.17 times their covalent radii and 0.7 Å of both atoms' shortest: Gd–Te 2.3 per nm² at 3.86 Å", "structure": {"cell_A": [[0.0, 6.142, 0.0], [-7.092, 0.0, 0.0], [0.0, 0.0, 61.44]], "symbols": "Te Mo Te Te Mo Te Te Mo Te Te Mo Te Te Mo Te Te Mo Te Te Mo Te Te Mo Te Te Mo Te Te Mo Te Te Mo Te Te Mo Te Te Mo Te Te Mo Te Te Mo Te Te Mo Te O O Gd Gd V V O O O O O O O O Gd Gd V V O O O O O O O O Gd Gd V V O O O O O O O O Gd Gd V V O O O O O O O O Gd Gd V V O O O O O O O O Gd Gd V V O O O O O O", "substrate_atoms": 48, "positions_from_the_learned_potential_A": [[-1.78, 1.02, 6.76], [-3.55, 2.05, 8.55], [-1.78, 1.02, 10.35], [-3.55, 2.05, 13.83], [-1.77, 1.02, 15.62], [-3.55, 2.05, 17.42], [-1.77, 1.02, 20.95], [-3.55, 2.05, 22.74], [-1.77, 1.02, 24.54], [-3.53, 2.04, 28.03], [-1.75, 1.01, 29.81], [-3.52, 2.03, 31.59], [-3.55, 4.09, 6.76], [-5.33, 5.12, 8.55], [-3.55, 4.09, 10.35], [-5.32, 5.12, 13.83], [-3.55, 4.09, 15.62], [-5.32, 5.12, 17.42], [-3.55, 4.09, 20.95], [-5.32, 5.12, 22.74], [-3.55, 4.09, 24.54], [-5.3, 5.1, 28.03], [-3.52, 4.08, 29.82], [-5.29, 5.1, 31.63], [-5.32, 1.02, 6.76], [-0.01, 2.05, 8.55], [-5.32, 1.02, 10.35], [0.0, 2.05, 13.83], [-5.32, 1.02, 15.62], [0.0, 2.05, 17.42], [-5.32, 1.02, 20.95], [0.0, 2.05, 22.74], [-5.32, 1.02, 24.54], [-7.07, 2.03, 28.03], [-5.3, 1.01, 29.82], [-7.08, 2.03, 31.59], [-0.0, 4.09, 6.76], [-1.78, 5.12, 8.55], [-0.01, 4.09, 10.35], [-1.77, 5.12, 13.83], [0.0, 4.09, 15.62], [-1.77, 5.12, 17.42], [0.0, 4.09, 20.95], [-1.77, 5.12, 22.74], [0.0, 4.09, 24.54], [-1.75, 5.1, 28.02], [-7.07, 4.08, 29.82], [-1.75, 5.11, 31.62], [-5.34, 4.43, 54.68], [-1.78, 5.25, 54.67], [-1.78, 0.98, 53.33], [-5.33, 2.55, 53.34], [-5.33, 5.58, 53.48], [-1.78, 4.1, 53.48], [-6.63, 0.57, 53.53], [-0.48, 2.97, 53.53], [-4.03, 0.57, 53.55], [-3.08, 2.97, 53.54], [-1.79, 5.12, 52.09], [-5.31, 4.56, 52.09], [-1.79, 1.45, 51.14], [-5.32, 2.09, 51.14], [-5.33, 4.09, 49.84], [-1.78, 5.59, 49.84], [-1.78, 2.53, 49.82], [-5.33, 1.01, 49.82], [-3.09, 3.6, 49.8], [-4.02, 6.08, 49.8], [-0.47, 3.61, 49.82], [-6.64, 6.07, 49.82], [-5.35, 2.08, 48.52], [-1.76, 1.46, 48.52], [-5.31, 4.53, 47.55], [-1.8, 5.15, 47.55], [-1.78, 1.01, 46.22], [-5.33, 2.53, 46.22], [-5.32, 5.59, 46.22], [-1.79, 4.09, 46.22], [-6.64, 0.53, 46.21], [-0.47, 3.01, 46.22], [-4.03, 0.55, 46.22], [-3.08, 2.99, 46.22], [-1.8, 5.15, 44.89], [-5.3, 4.53, 44.89], [-1.76, 1.46, 43.92], [-5.34, 2.08, 43.92], [-5.33, 4.08, 42.59], [-1.78, 5.6, 42.59], [-1.78, 2.52, 42.59], [-5.33, 1.02, 42.59], [-3.1, 3.6, 42.59], [-4.01, 6.09, 42.59], [-0.48, 3.62, 42.59], [-6.63, 6.06, 42.6], [-5.35, 2.08, 41.26], [-1.76, 1.46, 41.26], [-5.31, 4.53, 40.29], [-1.8, 5.15, 40.29], [-1.78, 1.02, 39.01], [-5.33, 2.53, 39.01], [-5.32, 5.61, 38.99], [-1.78, 4.08, 38.99], [-6.64, 0.54, 39.0], [-0.47, 3.01, 38.99], [-4.02, 0.54, 38.99], [-3.09, 3.0, 38.98], [-1.78, 5.17, 37.66], [-5.33, 4.52, 37.66], [-1.76, 1.5, 36.72], [-5.33, 2.05, 36.72], [-5.32, 4.07, 35.49], [-1.78, 5.61, 35.49], [-1.77, 2.51, 35.34], [-5.32, 1.03, 35.35], [-3.08, 3.63, 35.27], [-4.02, 6.05, 35.28], [-0.47, 3.64, 35.26], [-6.62, 6.05, 35.27], [-5.32, 2.19, 34.14], [-1.78, 1.36, 34.13]], "relaxed_positions_A": [[-1.78, 1.02, 6.76], [-3.55, 2.05, 8.55], [-1.78, 1.02, 10.35], [-3.55, 2.05, 13.83], [-1.77, 1.02, 15.62], [-3.55, 2.05, 17.42], [-1.77, 1.02, 20.95], [-3.55, 2.05, 22.74], [-1.77, 1.02, 24.54], [-3.55, 2.02, 28.02], [-1.77, 0.99, 29.81], [-3.53, 2.01, 31.6], [-3.55, 4.09, 6.76], [-5.33, 5.12, 8.55], [-3.55, 4.09, 10.35], [-5.32, 5.12, 13.83], [-3.55, 4.09, 15.62], [-5.32, 5.12, 17.42], [-3.55, 4.09, 20.95], [-5.32, 5.12, 22.74], [-3.55, 4.09, 24.54], [-5.32, 5.08, 28.04], [-3.54, 4.06, 29.83], [-5.31, 5.08, 31.63], [-5.32, 1.02, 6.76], [-0.01, 2.05, 8.55], [-5.32, 1.02, 10.35], [0.0, 2.05, 13.83], [-5.32, 1.02, 15.62], [0.0, 2.05, 17.42], [-5.32, 1.02, 20.95], [0.0, 2.05, 22.74], [-5.32, 1.02, 24.54], [-7.08, 2.02, 28.02], [-5.32, 0.99, 29.82], [-7.1, 2.01, 31.6], [-0.0, 4.09, 6.76], [-1.78, 5.12, 8.55], [-0.01, 4.09, 10.35], [-1.77, 5.12, 13.83], [0.0, 4.09, 15.62], [-1.77, 5.12, 17.42], [0.0, 4.09, 20.95], [-1.77, 5.12, 22.74], [0.0, 4.09, 24.54], [-1.77, 5.08, 28.03], [-7.09, 4.06, 29.83], [-1.77, 5.09, 31.62], [-5.33, 4.45, 54.73], [-1.77, 5.27, 54.73], [-1.78, 1.0, 53.39], [-5.32, 2.57, 53.39], [-5.32, 5.6, 53.54], [-1.78, 4.12, 53.53], [-6.62, 0.59, 53.58], [-0.48, 2.99, 53.58], [-4.02, 0.59, 53.6], [-3.08, 2.99, 53.59], [-1.78, 5.14, 52.14], [-5.31, 4.58, 52.14], [-1.78, 1.47, 51.2], [-5.31, 2.11, 51.2], [-5.32, 4.11, 49.89], [-1.78, 5.61, 49.89], [-1.77, 2.55, 49.88], [-5.32, 1.03, 49.88], [-3.09, 3.62, 49.85], [-4.01, 6.1, 49.85], [-0.46, 3.63, 49.87], [-6.63, 6.09, 49.88], [-5.35, 2.1, 48.57], [-1.75, 1.48, 48.57], [-5.3, 4.55, 47.6], [-1.79, 5.17, 47.6], [-1.78, 1.03, 46.27], [-5.32, 2.55, 46.27], [-5.32, 5.61, 46.27], [-1.78, 4.11, 46.27], [-6.64, 0.55, 46.27], [-0.46, 3.03, 46.27], [-4.02, 0.57, 46.27], [-3.08, 3.01, 46.28], [-1.8, 5.17, 44.94], [-5.3, 4.55, 44.94], [-1.76, 1.48, 43.97], [-5.34, 2.1, 43.97], [-5.32, 4.1, 42.64], [-1.78, 5.62, 42.64], [-1.77, 2.54, 42.64], [-5.33, 1.04, 42.64], [-3.09, 3.62, 42.64], [-4.01, 6.1, 42.64], [-0.47, 3.64, 42.65], [-6.62, 6.08, 42.65], [-5.35, 2.1, 41.32], [-1.75, 1.48, 41.32], [-5.3, 4.55, 40.35], [-1.79, 5.17, 40.35], [-1.77, 1.04, 39.01], [-5.32, 2.54, 39.02], [-5.32, 5.61, 39.03], [-1.78, 4.11, 39.02], [-6.63, 0.54, 39.04], [-0.47, 3.04, 39.04], [-4.01, 0.55, 39.03], [-3.09, 3.03, 39.03], [-1.77, 5.17, 37.69], [-5.32, 4.55, 37.69], [-1.77, 1.51, 36.74], [-5.32, 2.08, 36.74], [-5.32, 4.11, 35.46], [-1.77, 5.62, 35.45], [-1.77, 2.52, 35.36], [-5.32, 1.07, 35.36], [-3.08, 3.64, 35.29], [-4.01, 6.09, 35.31], [-0.47, 3.64, 35.29], [-6.62, 6.09, 35.3], [-5.31, 2.19, 34.14], [-1.77, 1.4, 34.14]], "largest_force_eV_per_A": 0.068}, "notes_on_the_results": {"warnings": ["In the slab of GdVO₄, the elements' potentials have shifted from the bulk's by amounts that differ by 0.27 eV, and their mean places its edges."]}, "run_times": ["structure search with the learned potential PET-MAD and D3 (120 atoms): 186 s on 16 vCPUs (AMD EPYC).", "r²SCAN+rVV10 potentials and edges of a bulk crystal in our DFT code (6 atoms): 4 s on 16 vCPUs (AMD EPYC).", "HSE06 band edges of a bulk crystal in our DFT code (6 atoms): 31 s on 16 vCPUs (Intel Xeon).", "r²SCAN+rVV10 potentials and edges of a bulk crystal in our DFT code (12 atoms): 6 s on 16 vCPUs (AMD EPYC).", "HSE06 band edges of a bulk crystal in our DFT code (12 atoms): 31 s on 16 vCPUs (AMD EPYC).", "r²SCAN+rVV10 relaxation of a slab in our DFT code, 2 runs (72 to 120 atoms): 154 to 2,830 s each on 16 vCPUs (AMD EPYC).", "r²SCAN+rVV10 single point of a slab in our DFT code, 2 runs (72 to 120 atoms): 135 to 2,129 s each on 16 vCPUs (AMD EPYC).", "r²SCAN+rVV10 relaxation of a slab in our DFT code (48 atoms): 30 s on 16 vCPUs (AMD EPYC).", "r²SCAN+rVV10 single point of a slab in our DFT code (48 atoms): 39 s on 16 vCPUs (AMD EPYC)."]}